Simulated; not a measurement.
{"material": "Cmcm LaRh(010) on Pnma Sr₂Ge(001)", "family": "metals on semiconductors and insulators", "design": {"substrate": "Sr2Ge", "film": "LaRh", "fit": 1}, "method": "One abrupt interface between two stoichiometric slabs in vacuum, at 0 K, with the film strained to the substrate. Indices are on the axes of each space group's standard setting. Each crystal was relaxed beforehand in r²SCAN+rVV10 in VASP. The learned potential PET-MAD ranked its faces and endings, and with D3 chose the arrangement, and but for magnetic metals and some other magnets set the film's thinning and inner displacements and each slab's far face, which DFT holds as they are. r²SCAN+rVV10 in our DFT code (PAW, 480 eV, dipole correction) relaxed up to 6 Å on each side of the interface, and the same atoms of each slab alone, for up to three pairs of endings. The values are those of the pair with the highest work of separation less the cost of its two cuts, which is the potential's less what the bare slabs gain in DFT. Band edges are those of the unstrained bulk crystals in HSE06, plus any spin–orbit shift from r²SCAN in VASP, lined up by the atoms' potentials in each slab's middle, and followed to the interface along any field there.", "check_against_measurements": {"summary": "The barriers were compared with published measurements on 249 pairs, whatever face was measured and with a pair's two barriers related by its measured gap, and were 0.45 eV off for electrons and 0.53 for holes (root mean square), with the largest misses on wide gaps. Their differences between two substrates under one metal beat predicting none, though for electrons only narrowly without the gaps of over 5 eV, but those between two metals on one substrate didn't: they were 0.44 eV off against 0.38, though 70% of those measured at 0.2 eV or more had the right sign. The works were compared with those of 62 pairs, mostly from liquid drops on ceramics or glass and then raised by 28% (the median by which the solid metals' calculated surface energies exceed their liquids' measured surface tensions), and were 0.76 J/m² too high on average, most of all on nitrides, SiC and diamond, and their differences were worse than predicting none (1.04 against 0.54 J/m²). The dipole is unchecked. Where two metals' barriers were calculated to differ by 0.65 eV or more, the measured difference was typically a third of that, so a ranking of metals is the calculation's, and may not hold in real contacts. The 25 electron barriers that were calculated at 0.6 eV or less, with 1.5 eV or more for holes, were 0.5 eV too low on average. About a fifth of the library was added after this comparison: most of its magnets, ordered alloys and semimetals, every crystal of over 24 atoms, and those with Pr, Nd or a noble gas. Eleven electron barriers with those metals, seven of them Cr's, were then 0.77 eV off, or 0.43 without Cr on BN, which was 2.2 eV too low. Three more were stopped unfinished.", "properties": {"electron barrier": {"bar": "missed, with an error in a change of substrate of 0.63 eV, against a bar of 0.40 and 1.31 for predicting no change", "least_change_taken_as_resolved": "0.65 eV"}, "hole barrier": {"bar": "missed, with an error in a change of substrate of 0.80 eV, against a bar of 0.40 and 1.71 for predicting no change", "least_change_taken_as_resolved": "0.8 eV"}}, "failed": {"a barrier's change between two metals on one substrate": "an error of 0.44 eV, against a bar of 0.40 and 0.38 for predicting no change", "work of separation": "an error in a change of 1.04 J/m², against a bar of 0.45 and 0.54 for predicting no change"}}, "known_limit": "Against measurements of liquid metals on crystals with a gap, this method's works of separation did worse than predicting no change. They are those of ideal, clean faces, and can be many times the measured ones, above all on diamond, SiC and nitrides.", "warnings": ["Nothing tests how far the two crystals would react in time, or whether this interface could be grown. Other faces, endings or oxygen contents can give very different values."], "substrate": {"formula": "Sr2Ge", "space_group": "Pnma", "lattice_lengths_A": [8.11, 5.14, 9.569], "face": "(001)", "cells_in_the_ending": 1, "outer_planes_before_relaxing": "Sr, SrGe at 0.8 Å, SrGe at 2.5 Å", "on_the_relaxed_bare_face": "each element's outermost atom lies at a depth of 0.0 Å for Sr and 0.8 Å for Ge", "hse06_gap_eV": 0.78, "r2scan_rvv10_gap_without_spin_orbit_coupling_eV": 0.64, "spin_orbit_coupling_included": true, "bare_ionisation_energy_eV": 2.68, "bare_electron_affinity_eV": 1.9}, "film": {"formula": "LaRh", "space_group": "Cmcm", "lattice_lengths_A": [3.966, 11.513, 4.098], "face": "(010)", "cells_in_the_ending": 1, "outer_planes_before_relaxing": "La, Rh at 0.6 Å, Rh at 2.6 Å", "on_the_relaxed_bare_face": "each element's outermost atom lies at a depth of 0.0 Å for La and 0.6 Å for Rh", "note": "The lattice lengths are the unstrained crystal's, and the bare levels the strained film's.", "bare_work_function_eV": 2.79}, "fit": "8 cells of LaRh(010) on 3 of Sr₂Ge(001), with [001] along [100], in 125.1 Å² and 154 atoms; the film is strained by −1.0% and −2.8% in the plane and +3.2% along its normal", "values": {"electron_barrier_eV": 0.47, "hole_barrier_eV": 0.31, "work_of_separation_J_per_m2": 0.91, "shortest_distance_across_A": 2.73, "interface_dipole_eV": 0.42}, "standard_errors": {}, "definitions": {"electron_barrier_eV": "The substrate's conduction edge less the Fermi level.", "hole_barrier_eV": "The Fermi level less the substrate's valence edge.", "work_of_separation_J_per_m2": "The energy to part the interface into two relaxed slabs, with the film still strained.", "shortest_distance_across_A": "The shortest distance between an atom of the substrate and one of the film.", "interface_dipole_eV": "How far joining raises the film's levels against the substrate's, from where a common vacuum level puts them."}, "search": ["the learned potential PET-MAD, with D3's dispersion, relaxed 32 placings, and has a work of separation of 1.09 J/m² for this one", "Sr₂Ge ends, before relaxing and in one cell of its face, in Sr, SrGe at 0.8 Å, SrGe at 2.5 Å", "LaRh ends, before relaxing and in one cell of its face, in La, Rh at 0.6 Å, Rh at 2.6 Å"], "other_endings": [], "bonding": "shortest distance across 2.73 Å (Rh–Ge, the film's atom first); contacts within 1.17 times their covalent radii and 0.7 Å of both atoms' shortest: Rh–Ge 0.8 per nm² at 2.73 Å, La–Ge 3.2 per nm² at 3.25–3.34 Å, Rh–Sr 4.8 per nm² at 3.30–3.70 Å, La–Sr 9.6 per nm² at 3.37–4.01 Å", "structure": {"cell_A": [[0.0, 8.11, 0.0], [-15.421, 0.0, 0.0], [0.0, 0.0, 48.0]], "symbols": "Sr Ge Sr Sr Ge Sr Sr Ge Sr Sr Ge Sr Sr Ge Sr Sr Ge Sr Sr Ge Sr Sr Ge Sr Sr Ge Sr Sr Ge Sr Sr Ge Sr Sr Ge Sr Sr Ge Sr Sr Ge Sr Sr Ge Sr Sr Ge Sr Sr Ge Sr Sr Ge Sr Sr Ge Sr Sr Ge Sr Sr Ge Sr Sr Ge Sr Sr Ge Sr Sr Ge Sr Sr Ge Sr Sr Ge Sr Sr Ge Sr Sr Ge Sr Sr Ge Sr Sr Ge Sr La Rh Rh La La Rh Rh La La Rh Rh La La Rh Rh La La Rh Rh La La Rh Rh La La Rh Rh La La Rh Rh La La Rh Rh La La Rh Rh La La Rh Rh La La Rh Rh La La Rh Rh La La Rh Rh La La Rh Rh La La Rh Rh La", "substrate_atoms": 90, "positions_from_the_learned_potential_A": [[-6.42, 3.68, 7.21], [-9.0, 2.04, 8.01], [-9.0, 7.03, 7.85], [-6.43, 1.11, 9.61], [-6.43, 6.03, 9.65], [-9.0, 3.96, 10.46], [-9.0, 7.96, 11.9], [-6.43, 2.06, 12.6], [-6.43, 5.29, 12.82], [-9.0, 2.82, 14.32], [-9.0, 6.05, 14.55], [-6.43, 0.15, 15.25], [-6.43, 4.21, 16.68], [-9.0, 2.0, 17.38], [-9.0, 6.88, 17.6], [-6.43, 1.23, 19.11], [-6.43, 6.11, 19.33], [-9.0, 3.9, 20.03], [-9.0, 7.96, 21.47], [-6.43, 2.06, 22.17], [-6.43, 5.29, 22.39], [-9.0, 2.82, 23.89], [-9.0, 6.05, 24.12], [-6.42, 0.16, 24.78], [-6.42, 3.99, 26.38], [-8.95, 1.93, 26.98], [-8.89, 6.89, 27.17], [-6.43, 1.1, 29.02], [-6.43, 5.78, 29.19], [-9.25, 4.14, 29.35], [-1.28, 3.68, 7.21], [-3.86, 2.04, 8.01], [-3.86, 7.03, 7.85], [-1.29, 1.11, 9.61], [-1.29, 6.03, 9.65], [-3.86, 3.96, 10.46], [-3.86, 7.96, 11.9], [-1.29, 2.06, 12.6], [-1.29, 5.29, 12.82], [-3.86, 2.82, 14.32], [-3.86, 6.05, 14.55], [-1.29, 0.15, 15.25], [-1.29, 4.21, 16.68], [-3.86, 2.0, 17.38], [-3.86, 6.88, 17.6], [-1.29, 1.23, 19.11], [-1.29, 6.11, 19.33], [-3.86, 3.9, 20.03], [-3.86, 7.96, 21.47], [-1.29, 2.06, 22.17], [-1.29, 5.29, 22.39], [-3.86, 2.82, 23.89], [-3.86, 6.05, 24.12], [-1.29, 0.1, 24.89], [-1.25, 4.1, 26.16], [-3.91, 1.93, 26.98], [-3.96, 6.89, 27.17], [-1.37, 1.03, 28.88], [-1.31, 6.04, 28.6], [-3.6, 4.13, 29.35], [-11.56, 3.68, 7.21], [-14.14, 2.04, 8.01], [-14.14, 7.03, 7.85], [-11.57, 1.11, 9.61], [-11.57, 6.03, 9.65], [-14.14, 3.96, 10.46], [-14.14, 7.96, 11.9], [-11.57, 2.06, 12.6], [-11.57, 5.29, 12.82], [-14.14, 2.82, 14.32], [-14.14, 6.05, 14.55], [-11.57, 0.15, 15.25], [-11.57, 4.21, 16.68], [-14.14, 2.0, 17.38], [-14.14, 6.88, 17.6], [-11.57, 1.23, 19.11], [-11.57, 6.11, 19.33], [-14.14, 3.9, 20.03], [-14.14, 7.96, 21.47], [-11.57, 2.06, 22.17], [-11.57, 5.29, 22.39], [-14.14, 2.82, 23.89], [-14.14, 6.05, 24.12], [-11.55, 0.1, 24.89], [-11.6, 4.11, 26.16], [-14.14, 2.01, 26.92], [-14.14, 7.02, 27.18], [-11.49, 1.03, 28.88], [-11.55, 6.04, 28.6], [-14.14, 4.19, 29.27], [-2.56, 0.69, 40.79], [-4.49, 2.72, 40.2], [-0.63, 0.69, 38.15], [-2.56, 2.72, 37.61], [-0.62, 0.65, 35.01], [-2.55, 2.68, 34.55], [-2.51, 0.75, 32.25], [-4.55, 2.68, 32.18], [-2.56, 4.75, 40.79], [-4.49, 6.77, 40.2], [-0.63, 4.74, 38.15], [-2.56, 6.77, 37.61], [-0.65, 4.8, 35.06], [-2.56, 6.83, 34.42], [-2.66, 4.73, 32.48], [-4.48, 6.84, 31.71], [-6.41, 0.69, 40.79], [-8.35, 2.72, 40.2], [-4.48, 0.69, 38.15], [-6.41, 2.72, 37.61], [-4.49, 0.63, 35.06], [-6.42, 2.78, 34.5], [-6.43, 0.68, 32.37], [-8.29, 2.68, 32.17], [-6.41, 4.75, 40.79], [-8.35, 6.77, 40.2], [-4.48, 4.74, 38.15], [-6.41, 6.77, 37.61], [-4.5, 4.81, 35.01], [-6.42, 6.67, 34.31], [-6.42, 4.74, 31.75], [-8.36, 6.85, 31.72], [-10.27, 0.69, 40.79], [-12.2, 2.72, 40.2], [-8.34, 0.69, 38.15], [-10.27, 2.72, 37.61], [-8.35, 0.63, 35.06], [-10.26, 2.69, 34.56], [-10.35, 0.75, 32.26], [-12.18, 2.77, 32.13], [-10.27, 4.75, 40.79], [-12.2, 6.77, 40.2], [-8.34, 4.74, 38.15], [-10.27, 6.77, 37.61], [-8.33, 4.81, 35.01], [-10.28, 6.84, 34.43], [-10.17, 4.74, 32.48], [-12.18, 6.74, 31.7], [-14.12, 0.69, 40.79], [-0.64, 2.72, 40.2], [-12.19, 0.69, 38.15], [-14.12, 2.72, 37.61], [-12.22, 0.66, 35.01], [-14.12, 2.69, 34.52], [-14.14, 0.72, 32.18], [-0.65, 2.77, 32.13], [-14.12, 4.75, 40.79], [-0.64, 6.77, 40.2], [-12.19, 4.74, 38.15], [-14.12, 6.77, 37.61], [-12.18, 4.81, 35.06], [-14.14, 6.83, 34.43], [-14.13, 4.77, 32.47], [-0.67, 6.73, 31.71]], "relaxed_positions_A": [[-6.42, 3.68, 7.21], [-9.0, 2.04, 8.01], [-9.0, 7.03, 7.85], [-6.43, 1.11, 9.61], [-6.43, 6.03, 9.65], [-9.0, 3.96, 10.46], [-9.0, 7.96, 11.9], [-6.43, 2.06, 12.6], [-6.43, 5.29, 12.82], [-9.0, 2.82, 14.32], [-9.0, 6.05, 14.55], [-6.43, 0.15, 15.25], [-6.43, 4.21, 16.68], [-9.0, 2.0, 17.38], [-9.0, 6.88, 17.6], [-6.43, 1.23, 19.11], [-6.43, 6.11, 19.33], [-9.0, 3.9, 20.03], [-9.0, 7.96, 21.47], [-6.43, 2.06, 22.17], [-6.43, 5.29, 22.39], [-9.0, 2.82, 23.89], [-9.0, 6.05, 24.12], [-6.42, 0.16, 24.75], [-6.43, 3.99, 26.36], [-8.94, 1.95, 26.97], [-8.9, 6.9, 27.16], [-6.43, 1.12, 29.04], [-6.42, 5.79, 29.23], [-9.25, 4.17, 29.36], [-1.28, 3.68, 7.21], [-3.86, 2.04, 8.01], [-3.86, 7.03, 7.85], [-1.29, 1.11, 9.61], [-1.29, 6.03, 9.65], [-3.86, 3.96, 10.46], [-3.86, 7.96, 11.9], [-1.29, 2.06, 12.6], [-1.29, 5.29, 12.82], [-3.86, 2.82, 14.32], [-3.86, 6.05, 14.55], [-1.29, 0.15, 15.25], [-1.29, 4.21, 16.68], [-3.86, 2.0, 17.38], [-3.86, 6.88, 17.6], [-1.29, 1.23, 19.11], [-1.29, 6.11, 19.33], [-3.86, 3.9, 20.03], [-3.86, 7.96, 21.47], [-1.29, 2.06, 22.17], [-1.29, 5.29, 22.39], [-3.86, 2.82, 23.89], [-3.86, 6.05, 24.12], [-1.31, 0.11, 24.85], [-1.25, 4.13, 26.15], [-3.91, 1.95, 26.97], [-3.95, 6.9, 27.16], [-1.36, 1.02, 28.86], [-1.29, 6.06, 28.59], [-3.6, 4.16, 29.36], [-11.56, 3.68, 7.21], [-14.14, 2.04, 8.01], [-14.14, 7.03, 7.85], [-11.57, 1.11, 9.61], [-11.57, 6.03, 9.65], [-14.14, 3.96, 10.46], [-14.14, 7.96, 11.9], [-11.57, 2.06, 12.6], [-11.57, 5.29, 12.82], [-14.14, 2.82, 14.32], [-14.14, 6.05, 14.55], [-11.57, 0.15, 15.25], [-11.57, 4.21, 16.68], [-14.14, 2.0, 17.38], [-14.14, 6.88, 17.6], [-11.57, 1.23, 19.11], [-11.57, 6.11, 19.33], [-14.14, 3.9, 20.03], [-14.14, 7.96, 21.47], [-11.57, 2.06, 22.17], [-11.57, 5.29, 22.39], [-14.14, 2.82, 23.89], [-14.14, 6.05, 24.12], [-11.54, 0.11, 24.85], [-11.6, 4.13, 26.15], [-14.14, 2.04, 26.93], [-14.14, 7.04, 27.09], [-11.49, 1.02, 28.86], [-11.56, 6.06, 28.59], [-14.13, 4.25, 29.24], [-2.56, 0.69, 40.96], [-4.5, 2.71, 40.37], [-0.63, 0.69, 38.31], [-2.56, 2.72, 37.77], [-0.61, 0.65, 35.1], [-2.55, 2.69, 34.62], [-2.45, 0.73, 32.38], [-4.55, 2.67, 32.22], [-2.56, 4.74, 40.96], [-4.5, 6.77, 40.37], [-0.63, 4.74, 38.31], [-2.56, 6.77, 37.77], [-0.65, 4.81, 35.16], [-2.57, 6.84, 34.48], [-2.71, 4.76, 32.57], [-4.47, 6.86, 31.72], [-6.42, 0.69, 40.96], [-8.35, 2.71, 40.37], [-4.49, 0.69, 38.31], [-6.42, 2.72, 37.77], [-4.47, 0.63, 35.15], [-6.42, 2.76, 34.57], [-6.42, 0.67, 32.5], [-8.29, 2.67, 32.22], [-6.42, 4.74, 40.96], [-8.35, 6.77, 40.37], [-4.49, 4.74, 38.31], [-6.42, 6.77, 37.77], [-4.51, 4.81, 35.1], [-6.42, 6.61, 34.29], [-6.42, 4.74, 31.76], [-8.37, 6.86, 31.72], [-10.27, 0.69, 40.96], [-12.21, 2.71, 40.37], [-8.34, 0.69, 38.31], [-10.27, 2.72, 37.77], [-8.37, 0.63, 35.15], [-10.29, 2.7, 34.62], [-10.4, 0.73, 32.38], [-12.19, 2.78, 32.17], [-10.27, 4.74, 40.96], [-12.21, 6.77, 40.37], [-8.34, 4.74, 38.31], [-10.27, 6.77, 37.77], [-8.33, 4.82, 35.1], [-10.27, 6.84, 34.48], [-10.12, 4.76, 32.57], [-12.16, 6.71, 31.72], [-14.13, 0.69, 40.96], [-0.64, 2.71, 40.37], [-12.2, 0.69, 38.31], [-14.13, 2.72, 37.77], [-12.23, 0.65, 35.1], [-14.13, 2.74, 34.6], [-14.13, 0.72, 32.41], [-0.65, 2.78, 32.17], [-14.13, 4.74, 40.96], [-0.64, 6.77, 40.37], [-12.2, 4.74, 38.31], [-14.13, 6.77, 37.77], [-12.19, 4.81, 35.16], [-14.13, 6.8, 34.45], [-14.13, 4.78, 32.5], [-0.68, 6.71, 31.72]], "largest_force_eV_per_A": 0.074}, "run_times": ["structure search with the learned potential PET-MAD and D3 (154 atoms): 117 s on 16 vCPUs (Intel Xeon).", "r²SCAN+rVV10 potentials and edges of a bulk crystal in our DFT code (12 atoms): 7 s on 16 vCPUs (AMD EPYC).", "HSE06 band edges of a bulk crystal in our DFT code (12 atoms): 15 s on 16 vCPUs (Intel Xeon).", "r²SCAN+rVV10 relaxation of a slab in our DFT code, 2 runs (90 to 154 atoms): 105 to 950 s each on 16 vCPUs (AMD EPYC, Intel Xeon).", "r²SCAN+rVV10 single point of a slab in our DFT code (154 atoms): 204 s on 60 vCPUs (AMD EPYC).", "r²SCAN+rVV10 single point of a slab in our DFT code (90 atoms): 223 s on 16 vCPUs (Intel Xeon).", "r²SCAN+rVV10 relaxation of a slab in our DFT code (64 atoms): 334 s on 16 vCPUs (AMD EPYC).", "r²SCAN+rVV10 single point of a slab in our DFT code (64 atoms): 153 s on 16 vCPUs (AMD EPYC)."]}